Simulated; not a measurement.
{"material": "I-4 BAsO₄(100) on I-42d CdSiAs₂(110)", "family": "junctions of semiconductors and insulators", "design": {"substrate": "CdSiAs2", "film": "BAsO4", "fit": 1}, "method": "One abrupt interface between two stoichiometric slabs in vacuum, at 0 K, with the film strained to the substrate. The bulk runs that line the slabs up are on that build too, but HSE06's edges are from an earlier one, and keep the places that they have there against the middle of r²SCAN+rVV10's gap. Indices are on the axes of each space group's standard setting. Each crystal was relaxed beforehand in r²SCAN+rVV10 in VASP. The learned potential PET-MAD ranked its faces and endings, and with D3 chose the arrangement, and but for magnetic metals and some other magnets set the film's thinning and inner displacements and each slab's far face, which DFT at first holds as they are. On earlier builds of our DFT code (PAW, 480 eV, dipole correction), r²SCAN+rVV10 first relaxed up to 6 Å on each side of the interface, and the same atoms of each slab alone, for up to three pairs of endings. The reported pair is the one that then had the highest work of separation less the cost of its two cuts, which is the potential's less what the bare slabs gain in DFT. Our DFT code's own optimiser moved every atom of the film, in the joined cell and alone, and the substrate's outer layers in the joined cell. The bare substrate stayed as it was. Band edges are those of the unstrained bulk crystals in HSE06, plus any spin–orbit shift, lined up by the atoms' potentials in each slab's middle, and followed to the interface along any field there. The spin–orbit shifts of CdSiAs₂ and BAsO₄ are from r²SCAN in VASP.", "check_against_measurements": {"summary": "The valence offsets were compared with published measurements on 103 pairs, whatever face was measured, and the conduction offsets on 40, many of them derived from measured gaps. They were 0.91 and 0.93 eV off (root mean square). Half of the valence offsets were within 0.38 eV, but 19 missed by over 1 eV, and the worst by 3.9 eV. Sorted afterwards, those with a face that is said to be made neutral by a partly filled plane, or with a warning of a field, did no better than predicting no change, and those with a gap of over 6 eV were about 1.2 eV off. The work and the dipole are unchecked. About a fifth of the library was added after this comparison: most of its magnets, ordered alloys and semimetals, every crystal of over 24 atoms, and those with Pr, Nd or a noble gas.", "properties": {"valence offset": {"bar": "missed, with a mean error in a change of 0.92 eV, against a bar of 0.35 and 1.76 for predicting no change", "least_change_taken_as_resolved": "0.95 eV"}, "conduction offset": {"bar": "missed, with a mean error in a change of 0.70 eV, against a bar of 0.35 and 1.42 for predicting no change", "least_change_taken_as_resolved": "0.95 eV"}}}, "known_limit": "Our DFT code often warns that a k-mesh, which is shifted off Γ, lacks the crystal's symmetry. For 107 bulk crystals with that warning, the HSE06 gaps were within 0.1 eV of VASP's. Its effect on the slabs is untested.", "warnings": ["Nothing tests how far the two crystals would react in time, or whether this interface could be grown. Other faces, endings or oxygen contents can give very different values."], "caution": "Some of these results are doubtful; see the notes after them.", "substrate": {"formula": "CdSiAs2", "space_group": "I-42d", "lattice_lengths_A": [5.9, 5.9, 10.918], "face": "(110)", "cells_in_the_ending": 1, "outer_planes_before_relaxing": "CdSiAs, As at 0.3 Å, CdSiAs at 2.2 Å, As at 2.4 Å", "on_the_relaxed_bare_face": "each element's outermost atom lies at a depth of 0.0 Å for As, 0.9 Å for Cd and 1.0 Å for Si", "hse06_gap_eV": 1.45, "r2scan_rvv10_gap_without_spin_orbit_coupling_eV": 1.14, "spin_orbit_coupling_included": true, "bare_ionisation_energy_eV": 5.32, "bare_electron_affinity_eV": 3.87}, "film": {"formula": "BAsO4", "space_group": "I-4", "lattice_lengths_A": [4.447, 4.447, 6.805], "face": "(100)", "cells_in_the_ending": 1, "outer_planes_before_relaxing": "O, O at 0.5 Å, BAs at 1.2 Å, O₂ at 2.1 Å (the cut goes through a plane of O₃, and leaves it partly filled, with O)", "on_the_relaxed_bare_face": "each element's outermost atom lies at a depth of 0.0 Å for O, 1.2 Å for As and 1.7 Å for B", "note": "The lattice lengths are the unstrained crystal's, and the bare levels the strained film's.", "hse06_gap_eV": 6.74, "r2scan_rvv10_gap_without_spin_orbit_coupling_eV": 5.35, "spin_orbit_coupling_included": true, "bare_ionisation_energy_eV": 11.24, "bare_electron_affinity_eV": 4.5}, "fit": "3 cells of BAsO₄(100) on 2 of CdSiAs₂(110), with [011] along [1-10], in 91.1 Å² and 250 atoms; the film is strained by +4.8% and −4.2% in the plane, and started at +0.6% along its normal", "values": {"valence_offset_eV": -4.02, "conduction_offset_eV": 1.27, "work_of_separation_J_per_m2": 0.85, "shortest_distance_across_A": 1.59, "interface_dipole_eV": 1.9, "alignment": "straddling (type I), with the lower conduction edge in CdSiAs₂ and the higher valence edge in CdSiAs₂"}, "standard_errors": {}, "definitions": {"valence_offset_eV": "The film's valence edge less the substrate's.", "conduction_offset_eV": "The film's conduction edge less the substrate's.", "work_of_separation_J_per_m2": "The energy to part the interface into two relaxed slabs, with the film still strained.", "shortest_distance_across_A": "The shortest distance between an atom of the substrate and one of the film.", "interface_dipole_eV": "How far joining raises the film's levels against the substrate's, from where a common vacuum level puts them."}, "search": ["the learned potential PET-MAD, with D3's dispersion, relaxed 32 placings, and has a work of separation of 0.80 J/m² for this one", "CdSiAs₂ ends, before relaxing and in one cell of its face, in CdSiAs, As at 0.3 Å, CdSiAs at 2.2 Å, As at 2.4 Å", "BAsO₄ ends, before relaxing and in one cell of its face, in O, O at 0.5 Å, BAs at 1.2 Å, O₂ at 2.1 Å (the cut goes through a plane of O₃, and leaves it partly filled, with O)"], "other_endings": [], "bonding": "shortest distance across 1.59 Å (O–Si, the film's atom first); contacts within 1.17 times their covalent radii and 0.7 Å of both atoms' shortest: O–Si 2.2 per nm² at 1.59–1.67 Å, O–As 1.1 per nm² at 1.93 Å, As–As 1.1 per nm² at 2.51 Å", "structure": {"cell_A": [[5.066, 6.629, 0.0], [-8.675, 6.629, 0.0], [0.0, 0.0, 57.6]], "symbols": "As Cd Si As As Cd Si As As Cd Si As As Cd Si As As Cd Si As As Cd Si As As Cd Si As As Cd Si As As Cd Si As As Cd Si As As Cd Si As As Cd Si As As Cd Si As As Cd Si As As Cd Si As As Cd Si As As Cd Si As As Cd Si As As Cd Si As As Cd Si As As Cd Si As As Cd Si As O O B As O O O O B As O O O O B As O O O O B As O O O O B As O O O O B As O O O O B As O O O O B As O O O O B As O O O O B As O O O O B As O O O O B As O O O O B As O O O O B As O O O O B As O O O O B As O O O O B As O O O O B As O O O O B As O O O O B As O O O O B As O O O O B As O O O O B As O O O O B As O O O O B As O O O O B As O O O O B As O O", "substrate_atoms": 88, "positions_from_the_learned_potential_A": [[2.68, 6.02, 7.04], [2.22, 3.59, 7.93], [4.56, 6.77, 7.99], [-0.19, 2.44, 7.53], [-0.79, 5.72, 9.42], [1.73, 6.61, 9.51], [-2.74, 9.98, 9.58], [-4.97, 9.23, 9.84], [0.25, 2.64, 11.53], [-8.66, 6.65, 11.71], [2.5, 3.31, 11.72], [2.62, 5.67, 11.85], [-5.16, 8.98, 13.62], [-0.9, 3.31, 13.79], [-5.24, 6.63, 13.79], [-0.62, 5.93, 13.96], [2.82, 5.93, 15.7], [2.53, 3.31, 15.87], [-8.68, 6.63, 15.87], [0.08, 2.35, 16.04], [-0.82, 5.67, 17.79], [-5.24, 6.63, 17.96], [-0.9, 3.31, 17.96], [-4.96, 9.25, 18.13], [0.28, 2.62, 19.88], [5.07, 6.63, 20.04], [2.53, 3.31, 20.04], [2.61, 5.67, 20.21], [-5.16, 8.98, 21.96], [-0.9, 3.31, 22.13], [-5.24, 6.63, 22.13], [-0.62, 5.93, 22.3], [2.75, 5.97, 24.09], [2.53, 3.33, 24.23], [5.01, 6.65, 24.17], [0.07, 2.38, 24.39], [-0.84, 5.72, 26.18], [1.65, 6.6, 26.52], [-0.95, 3.35, 26.33], [-4.93, 9.18, 26.42], [0.15, 2.95, 28.37], [0.22, 0.4, 27.99], [-6.17, 9.77, 28.37], [3.14, 5.41, 28.37], [-4.19, 6.02, 7.04], [-4.65, 3.59, 7.93], [-2.31, 6.77, 7.99], [-1.99, 9.07, 7.53], [-2.6, 12.35, 9.42], [-5.14, 6.61, 9.51], [-0.94, 3.35, 9.58], [-3.17, 2.6, 9.84], [-1.56, 9.27, 11.53], [-1.79, 6.65, 11.71], [0.7, 9.94, 11.72], [-4.25, 5.67, 11.85], [1.71, 8.98, 13.62], [-2.71, 9.94, 13.79], [1.63, 6.63, 13.79], [-7.49, 5.93, 13.96], [-4.05, 5.93, 15.7], [0.73, 9.94, 15.87], [-1.8, 6.63, 15.87], [-1.72, 8.98, 16.04], [-2.63, 12.3, 17.79], [1.63, 6.63, 17.96], [-2.71, 9.94, 17.96], [-3.15, 2.62, 18.13], [-1.52, 9.25, 19.88], [-1.8, 6.63, 20.04], [0.73, 9.94, 20.04], [-4.26, 5.67, 20.21], [1.71, 8.98, 21.96], [-2.71, 9.94, 22.13], [1.63, 6.63, 22.13], [-7.49, 5.93, 22.3], [-3.96, 5.85, 23.95], [0.76, 9.85, 24.3], [-1.76, 6.67, 24.22], [-1.73, 9.02, 24.39], [-2.59, 12.25, 25.98], [-5.16, 6.53, 26.12], [-2.66, 9.89, 26.41], [-3.19, 2.61, 26.61], [-1.61, 9.42, 28.47], [-2.41, 6.88, 27.99], [-4.43, 3.69, 28.35], [-4.78, 5.93, 28.59], [-5.39, 8.83, 50.56], [-3.0, 7.37, 50.01], [-3.44, 11.18, 49.04], [-4.27, 8.46, 49.49], [-3.35, 9.84, 48.85], [-2.71, 12.05, 48.24], [-4.59, 7.55, 48.05], [-6.7, 8.53, 47.82], [-5.63, 7.83, 47.1], [-6.62, 5.08, 47.03], [-6.09, 6.57, 46.44], [-5.23, 8.75, 46.01], [0.28, 1.9, 45.78], [-2.97, 7.45, 45.56], [-3.15, 11.13, 44.81], [-4.12, 8.43, 44.79], [-3.61, 9.9, 44.12], [-2.67, 12.08, 43.79], [-4.68, 7.42, 43.55], [-6.71, 8.56, 43.32], [-5.69, 7.82, 42.57], [-6.65, 5.11, 42.55], [-6.15, 6.59, 41.88], [-5.2, 8.77, 41.56], [0.25, 1.9, 41.31], [-2.97, 7.46, 41.09], [-3.15, 11.13, 40.34], [-4.12, 8.43, 40.31], [-3.61, 9.9, 39.64], [-2.67, 12.08, 39.32], [-4.68, 7.42, 39.07], [-6.71, 8.56, 38.85], [-5.69, 7.82, 38.1], [-6.65, 5.11, 38.08], [-6.15, 6.59, 37.41], [-5.2, 8.77, 37.08], [0.25, 1.9, 36.84], [-2.97, 7.46, 36.61], [-3.16, 11.11, 35.88], [-4.12, 8.42, 35.84], [-3.63, 9.91, 35.18], [-2.7, 12.07, 34.82], [-4.62, 7.46, 34.52], [-6.71, 8.48, 34.33], [-5.63, 7.82, 33.53], [-6.65, 5.11, 33.62], [-6.11, 6.53, 32.9], [-5.28, 8.71, 32.48], [0.18, 1.98, 32.34], [-2.68, 7.88, 31.93], [-3.43, 11.0, 31.64], [-4.48, 8.37, 30.94], [-3.95, 10.12, 30.81], [-6.0, 9.03, 29.77], [2.08, 6.62, 50.56], [-4.2, 11.79, 50.01], [-1.04, 2.34, 49.04], [3.21, 6.25, 49.49], [-0.94, 1.0, 48.85], [-0.3, 3.21, 48.24], [2.88, 5.34, 48.05], [0.78, 6.32, 47.82], [1.84, 5.62, 47.1], [0.86, 2.87, 47.03], [1.38, 4.36, 46.44], [2.24, 6.54, 46.01], [-0.93, 6.32, 45.78], [-4.17, 11.87, 45.56], [-0.75, 2.29, 44.81], [3.36, 6.22, 44.79], [-1.21, 1.06, 44.12], [-0.26, 3.24, 43.79], [2.79, 5.21, 43.55], [0.77, 6.35, 43.32], [1.79, 5.61, 42.57], [0.82, 2.9, 42.55], [1.32, 4.38, 41.88], [2.27, 6.56, 41.56], [-0.95, 6.32, 41.31], [-4.17, 11.87, 41.09], [-0.75, 2.29, 40.34], [3.36, 6.22, 40.31], [-1.21, 1.06, 39.64], [-0.26, 3.24, 39.32], [2.79, 5.21, 39.07], [0.77, 6.35, 38.85], [1.79, 5.61, 38.1], [0.82, 2.9, 38.08], [1.32, 4.38, 37.41], [2.27, 6.56, 37.08], [-0.95, 6.32, 36.84], [-4.17, 11.87, 36.61], [-0.75, 2.28, 35.88], [3.37, 6.22, 35.87], [-1.23, 1.06, 35.18], [-0.3, 3.23, 34.81], [2.84, 5.22, 34.59], [0.75, 6.29, 34.44], [1.78, 5.58, 33.7], [0.87, 2.9, 33.65], [1.35, 4.37, 32.96], [2.21, 6.56, 32.67], [-0.95, 6.31, 32.4], [-3.99, 12.3, 31.79], [-0.95, 2.25, 31.66], [3.17, 6.31, 31.33], [-1.52, 1.29, 30.85], [2.25, 5.71, 30.08], [-4.19, 4.41, 50.56], [-1.8, 2.96, 50.01], [-2.24, 6.76, 49.04], [-3.06, 4.04, 49.49], [-2.14, 5.42, 48.85], [-1.5, 7.63, 48.24], [-3.39, 3.13, 48.05], [-0.43, 10.74, 47.82], [-4.43, 3.41, 47.1], [-0.35, 7.29, 47.03], [0.18, 8.78, 46.44], [-4.03, 4.33, 46.01], [-2.13, 10.74, 45.78], [-1.76, 3.03, 45.56], [-1.95, 6.71, 44.81], [-2.91, 4.01, 44.79], [-2.41, 5.48, 44.12], [-1.47, 7.66, 43.79], [-3.48, 3.0, 43.55], [-0.44, 10.77, 43.32], [0.58, 10.03, 42.57], [-0.38, 7.32, 42.55], [0.12, 8.8, 41.88], [-4.0, 4.35, 41.56], [-2.15, 10.73, 41.31], [-1.77, 3.04, 41.09], [-1.95, 6.71, 40.34], [-2.91, 4.01, 40.31], [-2.41, 5.48, 39.64], [-1.47, 7.66, 39.32], [-3.48, 3.0, 39.07], [-0.44, 10.77, 38.85], [0.58, 10.03, 38.1], [-0.38, 7.32, 38.08], [0.12, 8.8, 37.41], [-4.0, 4.35, 37.08], [-2.15, 10.73, 36.84], [-1.77, 3.04, 36.61], [-1.96, 6.71, 35.89], [-2.9, 4.02, 35.85], [-2.42, 5.5, 35.18], [-1.5, 7.68, 34.84], [-3.39, 3.08, 34.51], [-0.45, 10.7, 34.3], [0.6, 9.98, 33.59], [-0.37, 7.3, 33.67], [0.2, 8.72, 32.95], [-4.09, 4.28, 32.45], [-2.26, 10.81, 32.34], [-1.55, 3.47, 31.8], [-2.11, 6.73, 31.74], [-3.02, 4.14, 31.18], [-2.56, 5.72, 30.79], [-3.56, 3.24, 29.85]], "relaxed_positions_A": [[2.68, 6.02, 7.04], [2.22, 3.59, 7.93], [4.56, 6.77, 7.99], [-0.19, 2.44, 7.53], [-0.79, 5.72, 9.42], [1.73, 6.61, 9.51], [-2.74, 9.98, 9.58], [-4.97, 9.23, 9.84], [0.25, 2.64, 11.53], [-8.66, 6.65, 11.71], [2.5, 3.31, 11.72], [2.62, 5.67, 11.85], [-5.16, 8.98, 13.62], [-0.9, 3.31, 13.79], [-5.24, 6.63, 13.79], [-0.62, 5.93, 13.96], [2.82, 5.93, 15.7], [2.53, 3.31, 15.87], [-8.68, 6.63, 15.87], [0.08, 2.35, 16.04], [-0.82, 5.67, 17.79], [-5.24, 6.63, 17.96], [-0.9, 3.31, 17.96], [-4.96, 9.25, 18.13], [0.28, 2.62, 19.88], [5.07, 6.63, 20.04], [2.53, 3.31, 20.04], [2.61, 5.67, 20.21], [-5.16, 8.98, 21.96], [-0.9, 3.31, 22.13], [-5.24, 6.63, 22.13], [-0.62, 5.93, 22.3], [2.8, 5.95, 24.08], [2.47, 3.34, 24.17], [5.07, 6.63, 24.21], [0.03, 2.36, 24.4], [-0.92, 5.7, 26.18], [1.56, 6.6, 26.37], [-1.01, 3.33, 26.3], [-5.0, 9.29, 26.42], [0.08, 3.0, 28.34], [0.09, 0.45, 28.02], [-6.26, 9.9, 28.33], [3.0, 5.54, 28.32], [-4.19, 6.02, 7.04], [-4.65, 3.59, 7.93], [-2.31, 6.77, 7.99], [-1.99, 9.07, 7.53], [-2.6, 12.35, 9.42], [-5.14, 6.61, 9.51], [-0.94, 3.35, 9.58], [-3.17, 2.6, 9.84], [-1.56, 9.27, 11.53], [-1.79, 6.65, 11.71], [0.7, 9.94, 11.72], [-4.25, 5.67, 11.85], [1.71, 8.98, 13.62], [-2.71, 9.94, 13.79], [1.63, 6.63, 13.79], [-7.49, 5.93, 13.96], [-4.05, 5.93, 15.7], [0.73, 9.94, 15.87], [-1.8, 6.63, 15.87], [-1.72, 8.98, 16.04], [-2.63, 12.3, 17.79], [1.63, 6.63, 17.96], [-2.71, 9.94, 17.96], [-3.15, 2.62, 18.13], [-1.52, 9.25, 19.88], [-1.8, 6.63, 20.04], [0.73, 9.94, 20.04], [-4.26, 5.67, 20.21], [1.71, 8.98, 21.96], [-2.71, 9.94, 22.13], [1.63, 6.63, 22.13], [-7.49, 5.93, 22.3], [-4.0, 5.85, 23.99], [0.7, 9.86, 24.24], [-1.79, 6.65, 24.21], [-1.78, 8.99, 24.39], [-2.54, 12.25, 26.1], [-5.19, 6.73, 26.12], [-2.71, 9.87, 26.38], [-3.26, 2.58, 26.52], [-1.78, 9.29, 28.43], [-2.43, 6.76, 28.11], [-4.58, 3.34, 28.34], [-4.81, 5.64, 28.78], [-5.47, 9.3, 50.35], [-3.12, 7.8, 49.79], [-3.54, 11.62, 48.83], [-4.35, 8.92, 49.28], [-3.42, 10.28, 48.61], [-2.82, 12.51, 48.03], [-4.7, 8.01, 47.84], [-6.82, 9.0, 47.63], [-5.75, 8.3, 46.91], [-6.72, 5.55, 46.83], [-6.21, 7.04, 46.24], [-5.36, 9.23, 45.81], [0.19, 2.4, 45.55], [-3.08, 7.92, 45.37], [-3.25, 11.61, 44.61], [-4.23, 8.9, 44.61], [-3.73, 10.37, 43.95], [-2.82, 12.54, 43.55], [-4.76, 7.93, 43.32], [-6.82, 9.03, 43.11], [-5.79, 8.3, 42.37], [-6.75, 5.58, 42.34], [-6.26, 7.06, 41.7], [-5.36, 9.23, 41.31], [0.18, 2.42, 41.06], [-3.09, 7.93, 40.87], [-3.24, 11.61, 40.12], [-4.23, 8.9, 40.1], [-3.73, 10.38, 39.45], [-2.8, 12.53, 39.05], [-4.77, 7.94, 38.81], [-6.83, 9.04, 38.61], [-5.81, 8.31, 37.86], [-6.74, 5.58, 37.84], [-6.27, 7.07, 37.19], [-5.39, 9.24, 36.79], [0.18, 2.44, 36.55], [-3.12, 7.94, 36.38], [-3.23, 11.59, 35.63], [-4.26, 8.89, 35.58], [-3.74, 10.38, 34.96], [-2.8, 12.52, 34.56], [-4.82, 7.92, 34.33], [-6.91, 8.97, 34.0], [-5.79, 8.3, 33.27], [-6.73, 5.58, 33.35], [-6.26, 7.02, 32.64], [-5.33, 9.16, 32.26], [-0.05, 2.58, 32.01], [-2.73, 8.32, 31.9], [-3.51, 11.42, 31.41], [-4.44, 8.74, 30.79], [-4.02, 10.52, 30.59], [-6.02, 9.15, 29.71], [2.01, 7.09, 50.36], [-4.31, 12.22, 49.79], [-1.14, 2.78, 48.83], [3.13, 6.7, 49.28], [-1.01, 1.44, 48.61], [-0.42, 3.67, 48.03], [2.77, 5.79, 47.85], [0.66, 6.79, 47.64], [1.73, 6.09, 46.92], [0.75, 3.35, 46.84], [1.26, 4.83, 46.24], [2.12, 7.02, 45.82], [-1.02, 6.81, 45.57], [-4.26, 12.35, 45.37], [-0.85, 2.77, 44.61], [3.25, 6.69, 44.62], [-1.32, 1.53, 43.95], [-0.42, 3.7, 43.55], [2.71, 5.71, 43.34], [0.67, 6.83, 43.13], [1.69, 6.09, 42.38], [0.71, 3.38, 42.35], [1.22, 4.86, 41.71], [2.14, 7.03, 41.33], [-1.03, 6.82, 41.1], [-4.25, 12.36, 40.87], [-0.86, 2.78, 40.11], [3.26, 6.69, 40.13], [-1.32, 1.53, 39.45], [-0.43, 3.71, 39.05], [2.71, 5.7, 38.87], [0.67, 6.84, 38.66], [1.69, 6.1, 37.91], [0.71, 3.39, 37.85], [1.21, 4.88, 37.22], [2.16, 7.04, 36.88], [-1.06, 6.82, 36.65], [-4.22, 12.36, 36.41], [-0.87, 2.79, 35.61], [3.28, 6.69, 35.67], [-1.32, 1.52, 34.97], [-0.45, 3.72, 34.53], [2.72, 5.67, 34.44], [0.69, 6.84, 34.26], [1.68, 6.09, 33.52], [0.67, 3.42, 33.32], [1.23, 4.9, 32.75], [2.19, 7.06, 32.52], [-0.98, 6.76, 32.25], [-4.08, 12.71, 31.55], [-1.21, 2.79, 31.26], [3.07, 6.75, 31.14], [-1.64, 1.67, 30.55], [2.12, 5.99, 29.98], [-4.26, 4.88, 50.34], [-1.91, 3.38, 49.79], [-2.34, 7.21, 48.83], [-3.14, 4.5, 49.28], [-2.21, 5.87, 48.62], [-1.62, 8.1, 48.04], [-3.49, 3.59, 47.83], [-0.54, 11.21, 47.63], [-4.54, 3.88, 46.91], [-0.45, 7.76, 46.84], [0.06, 9.25, 46.24], [-4.16, 4.8, 45.8], [-2.21, 11.23, 45.55], [-1.87, 3.51, 45.36], [-2.06, 7.19, 44.62], [-3.02, 4.48, 44.6], [-2.52, 5.96, 43.95], [-1.61, 8.13, 43.57], [-3.54, 3.52, 43.31], [-0.52, 11.25, 43.11], [0.49, 10.51, 42.36], [-0.48, 7.8, 42.36], [0.02, 9.27, 41.7], [-4.15, 4.8, 41.28], [-2.2, 11.23, 41.06], [-1.88, 3.51, 40.85], [-2.06, 7.21, 40.14], [-3.02, 4.49, 40.08], [-2.51, 5.98, 39.45], [-1.6, 8.16, 39.1], [-3.51, 3.54, 38.77], [-0.5, 11.26, 38.59], [0.5, 10.51, 37.82], [-0.48, 7.81, 37.9], [0.02, 9.26, 37.2], [-4.17, 4.79, 36.72], [-2.19, 11.22, 36.56], [-1.9, 3.52, 36.33], [-2.06, 7.23, 35.67], [-3.01, 4.51, 35.53], [-2.49, 6.02, 34.95], [-1.56, 8.2, 34.68], [-3.43, 3.61, 34.16], [-0.49, 11.22, 34.03], [0.54, 10.52, 33.22], [-0.46, 7.82, 33.47], [0.09, 9.22, 32.7], [-4.21, 4.77, 32.11], [-2.33, 11.24, 32.1], [-1.84, 3.97, 31.24], [-2.16, 7.18, 31.57], [-3.4, 4.64, 30.59], [-2.54, 6.31, 30.55], [-3.9, 3.01, 29.83]], "largest_force_eV_per_A": 0.019}, "notes_on_the_results": {"warnings": ["The slab of BAsO₄ carries a field, by which its levels are put 0.15 eV lower at the interface than in its middle. The values are less sure for that.", "BAsO₄'s bare levels, and so the dipole, are those of its partly filled plane, and may be far from a real surface's. So may the line-up, where the crystals hardly bond.", "The joined cell has rearranged, moving an atom of O in BAsO₄ by 1.8 Å, and another search could end elsewhere.", "The film is thin, and has vacuum above it, so one under an electrode could keep more polarisation. Where the cell is wide enough, it may have lost its field by splitting into columns that are polarised in opposite directions, in a pattern that depends on the cell and can differ between the joined cell and the film alone. The comparison with measurements had nearly rigid films, and doesn't test a freed one."]}, "run_times": ["structure search with the learned potential PET-MAD and D3 (250 atoms): 1,190 s on 16 vCPUs (AMD EPYC).", "r²SCAN+rVV10 potentials and edges of a bulk crystal in our DFT code, 2 runs (6 to 8 atoms): 5 to 9 s each on 16 vCPUs (AMD EPYC, Intel Xeon).", "HSE06 band edges of a bulk crystal in our DFT code, 2 runs (6 to 8 atoms): 12 s each on 16 vCPUs (AMD EPYC, Intel Xeon).", "r²SCAN+rVV10 relaxation of a slab in our DFT code, 3 runs (88 to 250 atoms): 118 to 1,562 s each on 16 vCPUs (Intel Xeon).", "r²SCAN+rVV10 single point of a slab in our DFT code, 3 runs (88 to 250 atoms): 95 to 655 s each on 16 vCPUs (AMD EPYC, Intel Xeon).", "r²SCAN+rVV10 single point of a slab in our DFT code, 4 runs (162 to 250 atoms): 88 to 339 s each on 16 vCPUs (AMD EPYC, Intel Xeon).", "r²SCAN+rVV10 single point of a slab in our DFT code (88 atoms): 364 s on 8 vCPUs (Intel Xeon).", "potentials and band edges of a bulk crystal in our DFT code, in r²SCAN+rVV10, 2 runs (6 to 8 atoms): 13 s each on 16 vCPUs (Intel Xeon).", "r²SCAN+rVV10 relaxation of a slab in our DFT code, by its own optimiser, 2 runs (162 to 250 atoms): 79 to 715 s each on 32 vCPUs (AMD EPYC, Intel Xeon).", "HSE06 band edges of CdSiAs₂, at listed points and over the zone, in our DFT code (8 atoms): 15 s on 16 vCPUs (AMD EPYC).", "HSE06 band edges of BAsO₄, at listed points and over the zone, in our DFT code (6 atoms): 14 s on 16 vCPUs (AMD EPYC)."]}